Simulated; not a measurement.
{"reaction": "Ru(EtCp)(dmpd) + HI → Ru(EtCp)I + Hdmpd", "what": "Protolysis in the gas: the I of HI takes the place of dmpd on Ru, and that leaves with its H.", "abbreviations": {"dmpd": "2,4-dimethylpentadienyl, C7H11", "Hdmpd": "2,4-dimethyl-1,3-pentadiene, C7H12", "EtCp": "ethylcyclopentadienyl, C7H9"}, "about": "One reaction of two uncharged molecules in the gas. The first is a precursor for atomic layer or chemical vapour deposition, a fragment of one or the product of its earlier exchanges, and the other a co-reactant, etchant, by-product or radical that it may meet. Such reactions run where doses overlap, and are only analogues of those on a surface. The reaction was listed by rule, so the same pair may react faster in another way, and its molecules may never have been made. Each is taken as a monomer, though some, such as BH3 and many of Al's, dimerise. Formulas show which atoms are joined, and no multiple bonds.", "method": {"program": "PySCF 2.15.1, in Gaussian basis sets with density fitting. Elements beyond Kr have scalar-relativistic core potentials, and lighter ones no relativity.", "search": "The learned potential OrbMol-v2 searched each molecule's shapes, conformers and spins. It sought the path from random guesses with the bonds half made, and by drawing the free molecules together, and followed each saddle down on both sides. Isomers of one complex are taken to interconvert freely.", "structures": "The lowest few forms of each molecule and the lowest path's saddles were relaxed in ωB97X-D3(BJ), in def2-TZVP with def2-SVP on C and H. So were that path's intermediates, and the reactants' complex and the deepest one where the potential binds them by over 34 kJ/mol, in one whole spin. That functional also gave the harmonic vibrations (by finite differences), the dipoles, the Mayer bond orders and the Hirshfeld charges, whose free atoms are spherical, spin-restricted Hartree–Fock ones.", "energies": "Single points on those structures in def2-TZVPD, with no counterpoise correction. ωB97M-V is the main method, and each molecule has the spin that is lowest in it. Open shells are unrestricted, and so is a singlet saddle, pair's complex or molecule with a partly filled d shell, where ωB97X-D3(BJ) finds that lower. Those states were tested for stability only in that functional, from which the others start. The d⁰ molecules of Cr, Ru and Os were tested too, unless a doubt says otherwise, but are taken as open shells only where all four functionals prefer that by 8 kJ/mol or more, since exact exchange favours it. Other singlet molecules are restricted and untested. r²SCAN has no exact exchange, and usually puts barriers too low. Spin–orbit coupling is left out, but for the levels of free O, OH and halogen atoms, which are from separate first-order PBE0 runs in our DFT code.", "thermal_terms": "Ideal gases at 1 bar, of rigid rotors with unscaled harmonic vibrations, each in one conformer. The entropy of modes under about 100 cm⁻¹ is damped by Grimme's formula. All the methods share these terms.", "rates": "Transition-state theory from the free reactants over each saddle, with Eckart's tunnelling. That is in series with their meeting, as hard spheres 5 Å across, and with the products' parting, by detailed balance with such a meeting (or for a single product, with its falling apart at kT/h). They're forward rates, in the limit of high pressure, with any complex in a steady state. An error of 10 kJ/mol changes one eightfold at 300 °C. The shared entropies' error can be tenfold too, and isn't in the spread."}, "known_errors": ["Against measurements on small molecules, ωB97M-V missed three of our five marks. Its reaction enthalpies are off by 7 kJ/mol on average (8%) in 27 cases with no transition metal, which passed, and by 20 (24%) in 14 with one, which missed. Its 16 rates of abstraction are off threefold on average, which passed. Its 12 other rates are off twentyfold, and their changes between like cases by 106%, which missed. The worst are its only two of transition metals: Ti(NMe2)4 with NH3 is ten million times too slow, for no known reason, and Fe(CO)4 with H2, which changes spin, 20,000 times too fast. Its 20 activation energies are off by 7 kJ/mol (42%), which missed. In that order CCSD(T), which lacks that Ti case, is off by 6%, 16%, elevenfold, eightfold and 21%. Four more cases have no calculated rate. Nearly all the rates are of silanes and germanes, and none is of Mo, W, Ru, Rh or Ir, nor of an exchange between centres, a silylation, an addition to an oxo or a transfer of O.", "In 47 random cases with a rate, most of them small, a separate search from other random starts gave one over ten times higher in 1 (2%), by 300,000 times, and over ten times lower in 2.", "DFT refines only the potential's lowest saddle for a stage, unless that fails. "], "molecules": {"Ru(EtCp)(dmpd)": {"spin": "singlet", "reacting_bonds": ["Ru–C 2.13 Å, order 0.51; summed over that group's 5 donor atoms, 2.96"], "charges_e": ["Ru +0.34"], "dipole_D": 1.03, "symmetry_number": 1}, "HI": {"spin": "singlet", "reacting_bonds": ["H–I 1.61 Å, order 0.99"], "dipole_D": 0.51, "symmetry_number": 1}, "Ru(EtCp)I": {"spin": "singlet", "reacting_bonds": ["Ru–I 2.56 Å, order 0.96"], "charges_e": ["Ru +0.27"], "dipole_D": 4.67, "symmetry_number": 1}, "Hdmpd": {"spin": "singlet", "reacting_bonds": ["H–C 1.10 Å, order 0.96"], "dipole_D": 0.53, "symmetry_number": 1}}, "reaction_enthalpy_at_298_K_kJ_mol": {"ωB97M-V": 88.3, "PW6B95-D3(BJ)": 78.7, "PBE0-D3(BJ)": 86.3, "r²SCAN-D4": 90.0, "range": "11.3 kJ/mol, 13% of their mean size", "signs": "agree"}, "of_which_zero_point_kJ_mol": 7.4, "reaction_entropy_at_298_K_J_mol_K": 95.9, "ωB97M-V_reaction_free_energy_at_1_bar_kJ_mol": {"100 °C": 53.1, "200 °C": 44.4, "300 °C": 36.0, "400 °C": 27.9}, "paths": [{"whole_spin": "singlet", "tries": 264, "path": "The lowest that one search found. A lower one may exist.", "another_search": "Those tries were in two searches, and the other's path is 2.8 powers of ten slower at 300 °C in ωB97M-V.", "stages": [{"imaginary_mode_cm-1": "835i", "enthalpy_over_the_free_reactants_at_298_K_kJ_mol": {"ωB97M-V": -0.3, "PW6B95-D3(BJ)": -6.6, "PBE0-D3(BJ)": -19.2, "r²SCAN-D4": -20.5, "range": "20.2 kJ/mol, 173% of their mean size", "signs": "too near zero to tell"}, "of_which_zero_point_kJ_mol": 2.5, "entropy_at_298_K_J_mol_K": -157.3, "parting": ["Ru–C 2.14 Å, order 0.51; summed over that group's 5 donor atoms, 2.82", "H–I 2.10 Å, order 0.47"], "forming": ["Ru–I 3.80 Å, order 0.11", "H–C 1.59 Å, order 0.25"], "other_bonds_between_the_two": ["Ru–H 1.83 Å, order 0.29"], "charge_on_the_first_reactants_atoms_e": 0.45, "structure_Å": "Ru 0.00 0.00 0.00; C 0.63 -1.41 1.51; H 1.45 -2.09 1.27; H -0.25 -1.93 1.88; C 1.01 -0.10 1.91; C 2.47 0.24 2.11; H 2.71 0.16 3.18; H 2.70 1.26 1.78; H 3.11 -0.47 1.58; C 0.07 0.99 1.93; H 0.50 1.98 2.11; C -1.26 0.97 1.43; C -1.89 -0.28 1.08; H -2.85 -0.18 0.55; H -1.91 -1.10 1.80; C -1.98 2.28 1.24; H -2.56 2.52 2.16; H -2.70 2.22 0.41; H -1.29 3.11 1.05; C -2.75 1.54 -2.42; H -2.81 0.86 -3.28; H -3.49 2.35 -2.58; H -3.06 0.97 -1.53; C -1.35 2.12 -2.26; H -1.33 2.90 -1.49; H -1.04 2.62 -3.20; C -0.30 1.09 -1.93; C 1.01 1.34 -1.41; H 1.41 2.32 -1.14; C 1.72 0.10 -1.33; H 2.74 -0.03 -0.98; C 0.84 -0.94 -1.78; H 1.04 -2.01 -1.81; C -0.40 -0.33 -2.14; H -1.28 -0.88 -2.46; I -1.96 -3.21 -0.55; H -1.27 -1.32 0.04"}, {"saddle_between": "an intermediate that of the reacting bonds has only the old Ru–C and the new H–C and the products' complex, by descents on the potential, whose saddle is like this one", "imaginary_mode_cm-1": "189i", "enthalpy_over_the_free_reactants_at_298_K_kJ_mol": {"ωB97M-V": 12.9, "PW6B95-D3(BJ)": 3.3, "PBE0-D3(BJ)": 6.7, "r²SCAN-D4": 5.4, "range": "9.6 kJ/mol, of values near zero", "signs": "agree"}, "of_which_zero_point_kJ_mol": 15.3, "entropy_at_298_K_J_mol_K": -154.1, "parting": ["Ru–C 2.17 Å, order 0.58; summed over that group's 5 donor atoms, 2.33", "H–I 2.63 Å, order 0.13"], "forming": ["Ru–I 3.61 Å, order 0.24", "H–C 1.12 Å, order 0.84"], "charge_on_the_first_reactants_atoms_e": 0.55, "structure_Å": "Ru 0.00 0.00 0.00; C 0.20 -1.75 1.27; H 0.53 -2.71 0.86; H -0.81 -1.79 1.69; C 1.18 -0.82 1.64; C 2.65 -1.17 1.52; H 3.03 -1.45 2.51; H 3.25 -0.34 1.13; H 2.78 -2.04 0.86; C 0.87 0.57 1.90; H 1.75 1.23 1.95; C -0.38 1.20 1.76; C -1.70 0.51 1.96; H -1.70 -0.17 2.83; H -2.51 1.25 2.06; C -0.41 2.72 1.78; H -0.65 3.08 2.79; H -1.19 3.09 1.10; H 0.55 3.15 1.47; C -2.90 1.79 -1.58; H -3.05 1.32 -0.60; H -3.90 1.99 -2.00; H -2.39 2.76 -1.45; C -2.12 0.85 -2.50; H -2.05 1.27 -3.51; H -2.65 -0.11 -2.57; C -0.71 0.58 -2.05; C 0.21 1.55 -1.56; H 0.00 2.60 -1.42; C 1.44 0.88 -1.27; H 2.35 1.36 -0.91; C 1.29 -0.50 -1.62; H 2.06 -1.27 -1.53; C -0.05 -0.70 -2.07; H -0.51 -1.64 -2.36; I -2.93 -2.08 -0.42; H -2.01 -0.13 1.09"}], "lowest_complexes_found": [{"what": "the products' complex", "enthalpy_over_the_free_reactants_at_298_K_kJ_mol": {"ωB97M-V": -96.2, "PW6B95-D3(BJ)": -99.7, "PBE0-D3(BJ)": -101.1, "r²SCAN-D4": -96.3, "range": "4.9 kJ/mol, 5% of their mean size", "signs": "agree"}, "entropy_at_298_K_J_mol_K": -154.2, "parting": ["Ru–C 2.13 Å, order 0.53; summed over that group's 5 donor atoms, 2.37", "H–I 3.28 Å, order 0.00"], "forming": ["Ru–I 2.67 Å, order 0.82", "H–C 1.09 Å, order 0.96"], "charge_on_the_first_reactants_atoms_e": 0.23}, {"what": "an intermediate that of the reacting bonds has only the old Ru–C and the new H–C", "enthalpy_over_the_free_reactants_at_298_K_kJ_mol": {"ωB97M-V": -8.3, "PW6B95-D3(BJ)": -10.5, "PBE0-D3(BJ)": -17.6, "r²SCAN-D4": -13.5, "range": "9.3 kJ/mol, 75% of their mean size", "signs": "agree"}, "entropy_at_298_K_J_mol_K": -149.8, "parting": ["Ru–C 2.13 Å, order 0.56; summed over that group's 5 donor atoms, 2.56", "H–I 2.60 Å, order 0.20"], "forming": ["Ru–I 4.04 Å, order 0.08", "H–C 1.21 Å, order 0.64"], "other_bonds_between_the_two": ["Ru–H 1.83 Å, order 0.25"], "charge_on_the_first_reactants_atoms_e": 0.61}]}], "rates": {"°C": [100, 200, 300, 400], "log10_rate_constant_cm3_per_molecule_and_s": {"ωB97M-V": [-17.1, -15.9, -15.6, -15.3], "PW6B95-D3(BJ)": [-15.8, -14.8, -14.7, -14.6], "PBE0-D3(BJ)": [-16.8, -15.2, -15.0, -14.8], "r²SCAN-D4": [-17.3, -15.2, -14.8, -14.7], "range": [1.5, 1.1, 0.9, 0.7]}, "ωB97M-V_log10_chance_per_collision": [-7.5, -6.3, -6.0, -5.8], "ωB97M-V_limited_at_300_°C_by": "a saddle", "ωB97M-V_tunnelling_factor_at_the_highest_saddle": [1.0, 1.0, 1.0, 1.0]}, "doubts": ["Some of these results are doubtful; see the notes after them."], "notes_on_the_results": {"doubts": ["Only one of the two searches found the lowest saddle, and it found no other near it. So this pair's saddles are easily missed, and a far lower one may exist."]}, "run_times": ["search over shapes, conformers and spins, with the learned potential OrbMol-v2 (35 atoms): 311 s on 16 vCPUs (AMD EPYC).", "ωB97X-D3(BJ) relaxations and vibrations, and single points in four functionals, in PySCF, 2 runs (18 to 35 atoms): 2,713 to 7,988 s each on 16 vCPUs (AMD EPYC).", "search over shapes, conformers and spins, with the learned potential OrbMol-v2, 3 runs (2 to 19 atoms): 7 to 91 s each on 4 vCPUs (AMD EPYC, Intel Xeon).", "ωB97X-D3(BJ) relaxations and vibrations, and single points in four functionals, in PySCF (2 atoms): 11 s on 4 vCPUs (AMD EPYC).", "ωB97X-D3(BJ) relaxations and vibrations, and single points in four functionals, in PySCF (19 atoms): 554 s on 8 vCPUs (AMD EPYC).", "search for a reaction's path, with the learned potential OrbMol-v2, 2 runs (37 atoms): 2,251 to 3,363 s each on 16 vCPUs (AMD EPYC).", "ωB97X-D3(BJ) saddle search and vibrations, and single points in four functionals, in PySCF, 4 runs (37 atoms): 7,291 to 11,450 s each on 16 vCPUs (AMD EPYC, Intel Xeon).", "ωB97X-D3(BJ) relaxation of a complex, its vibrations, and single points in four functionals, in PySCF, 4 runs (37 atoms): 8,315 to 13,319 s each on 16 vCPUs (AMD EPYC, Intel Xeon)."]}